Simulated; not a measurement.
{"series": "Ordered monolayers: R = phenyl; bare W(110); 3.54 molecules per nm²", "what_changes": "the head", "about": "These values are gathered from the members' own records, and the series may have further members that aren't given here. A pair of members is compared in the methods that have both. The methods disagree on it if two put it in opposite orders, each by more than any stated margin, and it's otherwise too close to tell if one is within that margin. Signs are counted likewise. A percentage is null where the mean size is within the margin. Agreement between methods doesn't show that they're right.", "quantities": [{"quantity": "the energy of the equation, per molecule, in eV", "methods_and_checks": ["Plane-wave PAW DFT in VASP 6.6.1, at 0 K with no vibrations. rev-vdW-DF2 relaxed the structures, and r²SCAN+rVV10, optB88-vdW and BEEF-vdW are single points on those. These calculations missed our marks against measured monolayers, as their changes of work function are off by 69 to 87%, mostly too negative, and their energies are unchecked. A second, harder search of 55 random layers found a packing over 0.1 eV lower for 3 of them, by up to 0.3 eV (16%). It moved their changes of work function, which depend strongly on the packing, by about 0.14 eV (12%) on average, and by up to 1.6 eV."], "members": [{"member": "R–COOH → RCOO* + ½ H₂", "note": "A carboxylate has bent over, and binds through its carbon too. Its dipole is unlike the upright form's. A ring has leant over, and binds the metal through its own carbons, so its values are unlike an upright layer's, which in BEEF-vdW is often the lower.", "rev-vdW-DF2": -3.17, "r²SCAN+rVV10": -3.47, "optB88-vdW": -3.09, "BEEF-vdW": -2.27}, {"member": "R–C≡CH → RCC* + ½ H₂", "rev-vdW-DF2": -4.1, "r²SCAN+rVV10": -4.46, "optB88-vdW": -4.0, "BEEF-vdW": -3.6}, {"member": "R–NH₂ → RNH₂*", "note": "A ring has leant over, and binds the metal through its own carbons, so its values are unlike an upright layer's, which in BEEF-vdW is often the lower.", "rev-vdW-DF2": -1.83, "r²SCAN+rVV10": -2.03, "optB88-vdW": -1.72, "BEEF-vdW": -1.01}, {"member": "R–OH → RO* + ½ H₂", "note": "A ring has leant over, and binds the metal through its own carbons, so its values are unlike an upright layer's, which in BEEF-vdW is often the lower.", "rev-vdW-DF2": -2.36, "r²SCAN+rVV10": -2.56, "optB88-vdW": -2.35, "BEEF-vdW": -1.76}, {"member": "R–PO(OH)₂ → RPO₃* + H₂", "rev-vdW-DF2": -3.62, "r²SCAN+rVV10": -3.82, "optB88-vdW": -3.85, "BEEF-vdW": -3.24}, {"member": "R–PO(OH)₂ → RPO₃H* + ½ H₂", "note": "A ring has leant over, and binds the metal through its own carbons, so its values are unlike an upright layer's, which in BEEF-vdW is often the lower.", "rev-vdW-DF2": -3.64, "r²SCAN+rVV10": -3.9, "optB88-vdW": -3.65, "BEEF-vdW": -2.65}, {"member": "R–SH → RS* + ½ H₂", "note": "A ring has leant over, and binds the metal through its own carbons, so its values are unlike an upright layer's, which in BEEF-vdW is often the lower.", "rev-vdW-DF2": -3.34, "r²SCAN+rVV10": -3.55, "optB88-vdW": -3.17, "BEEF-vdW": -2.58}, {"member": "R–SO₃H → RSO₃* + ½ H₂", "note": "A ring has leant over, and binds the metal through its own carbons, so its values are unlike an upright layer's, which in BEEF-vdW is often the lower.", "rev-vdW-DF2": -3.08, "r²SCAN+rVV10": -3.42, "optB88-vdW": -3.05, "BEEF-vdW": -2.12}], "agreement": {"margin": 0.1, "all methods": {"on_each_member's_sign": {"agree": 8, "disagree": 0}, "on_each_pair's_order": {"agree": 24, "disagree": 0, "too_close_to_tell": 4}}, "r²SCAN+rVV10 against rev-vdW-DF2": {"on_each_member's_sign": {"agree": 8, "disagree": 0}, "on_each_pair's_order": {"agree": 25, "disagree": 0, "too_close_to_tell": 3}, "mean_difference": -0.259, "mean_absolute_difference_as_percent_of_the_mean_size": 8.2, "mean_absolute_difference_in_changes_between_members_as_percent_of_their_mean_size": 9.0}, "optB88-vdW against rev-vdW-DF2": {"on_each_member's_sign": {"agree": 8, "disagree": 0}, "on_each_pair's_order": {"agree": 25, "disagree": 0, "too_close_to_tell": 3}, "mean_difference": 0.0325, "mean_absolute_difference_as_percent_of_the_mean_size": 2.9, "mean_absolute_difference_in_changes_between_members_as_percent_of_their_mean_size": 15.4}, "BEEF-vdW against rev-vdW-DF2": {"on_each_member's_sign": {"agree": 8, "disagree": 0}, "on_each_pair's_order": {"agree": 25, "disagree": 0, "too_close_to_tell": 3}, "mean_difference": 0.739, "mean_absolute_difference_as_percent_of_the_mean_size": 23.5, "mean_absolute_difference_in_changes_between_members_as_percent_of_their_mean_size": 31.3}}}, {"quantity": "the change of work function, in eV", "methods_and_checks": ["Plane-wave PAW DFT in VASP 6.6.1, at 0 K with no vibrations. rev-vdW-DF2 relaxed the structures, and r²SCAN+rVV10, optB88-vdW and BEEF-vdW are single points on those. These calculations missed our marks against measured monolayers, as their changes of work function are off by 69 to 87%, mostly too negative, and their energies are unchecked. A second, harder search of 55 random layers found a packing over 0.1 eV lower for 3 of them, by up to 0.3 eV (16%). It moved their changes of work function, which depend strongly on the packing, by about 0.14 eV (12%) on average, and by up to 1.6 eV."], "members": [{"member": "R–COOH → RCOO* + ½ H₂", "note": "A carboxylate has bent over, and binds through its carbon too. Its dipole is unlike the upright form's. A ring has leant over, and binds the metal through its own carbons, so its values are unlike an upright layer's, which in BEEF-vdW is often the lower.", "rev-vdW-DF2": -1.65, "r²SCAN+rVV10": -1.82, "optB88-vdW": -1.6, "BEEF-vdW": -1.55}, {"member": "R–C≡CH → RCC* + ½ H₂", "rev-vdW-DF2": -0.97, "r²SCAN+rVV10": -1.07, "optB88-vdW": -0.93, "BEEF-vdW": -0.87}, {"member": "R–NH₂ → RNH₂*", "note": "A ring has leant over, and binds the metal through its own carbons, so its values are unlike an upright layer's, which in BEEF-vdW is often the lower.", "rev-vdW-DF2": -2.38, "r²SCAN+rVV10": -2.57, "optB88-vdW": -2.34, "BEEF-vdW": -2.29}, {"member": "R–OH → RO* + ½ H₂", "note": "A ring has leant over, and binds the metal through its own carbons, so its values are unlike an upright layer's, which in BEEF-vdW is often the lower.", "rev-vdW-DF2": -1.21, "r²SCAN+rVV10": -1.29, "optB88-vdW": -1.15, "BEEF-vdW": -1.07}, {"member": "R–PO(OH)₂ → RPO₃* + H₂", "rev-vdW-DF2": -1.83, "r²SCAN+rVV10": -1.91, "optB88-vdW": -1.77, "BEEF-vdW": -1.69}, {"member": "R–PO(OH)₂ → RPO₃H* + ½ H₂", "note": "A ring has leant over, and binds the metal through its own carbons, so its values are unlike an upright layer's, which in BEEF-vdW is often the lower.", "rev-vdW-DF2": -0.31, "r²SCAN+rVV10": -0.38, "optB88-vdW": -0.25, "BEEF-vdW": -0.18}, {"member": "R–SH → RS* + ½ H₂", "note": "A ring has leant over, and binds the metal through its own carbons, so its values are unlike an upright layer's, which in BEEF-vdW is often the lower.", "rev-vdW-DF2": -1.71, "r²SCAN+rVV10": -1.82, "optB88-vdW": -1.66, "BEEF-vdW": -1.59}, {"member": "R–SO₃H → RSO₃* + ½ H₂", "note": "A ring has leant over, and binds the metal through its own carbons, so its values are unlike an upright layer's, which in BEEF-vdW is often the lower.", "rev-vdW-DF2": -0.83, "r²SCAN+rVV10": -0.92, "optB88-vdW": -0.76, "BEEF-vdW": -0.7}], "agreement": {"margin": 0.3, "all methods": {"on_each_member's_sign": {"agree": 7, "disagree": 0, "too_close_to_tell": 1}, "on_each_pair's_order": {"agree": 23, "disagree": 0, "too_close_to_tell": 5}}, "r²SCAN+rVV10 against rev-vdW-DF2": {"on_each_member's_sign": {"agree": 8, "disagree": 0}, "on_each_pair's_order": {"agree": 23, "disagree": 0, "too_close_to_tell": 5}, "mean_difference": -0.111, "mean_absolute_difference_as_percent_of_the_mean_size": 8.2, "mean_absolute_difference_in_changes_between_members_as_percent_of_their_mean_size": 6.3}, "optB88-vdW against rev-vdW-DF2": {"on_each_member's_sign": {"agree": 7, "disagree": 0, "too_close_to_tell": 1}, "on_each_pair's_order": {"agree": 23, "disagree": 0, "too_close_to_tell": 5}, "mean_difference": 0.0537, "mean_absolute_difference_as_percent_of_the_mean_size": 3.9, "mean_absolute_difference_in_changes_between_members_as_percent_of_their_mean_size": 1.6}, "BEEF-vdW against rev-vdW-DF2": {"on_each_member's_sign": {"agree": 7, "disagree": 0, "too_close_to_tell": 1}, "on_each_pair's_order": {"agree": 23, "disagree": 0, "too_close_to_tell": 5}, "mean_difference": 0.119, "mean_absolute_difference_as_percent_of_the_mean_size": 8.7, "mean_absolute_difference_in_changes_between_members_as_percent_of_their_mean_size": 2.9}}}]}